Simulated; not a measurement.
{"formula": "Sr3LaCu2O8", "space_group": "Amm2", "property": "Bader charges", "method": {"name": "r²SCAN, with Bader's analysis of the density", "program": "our DFT code", "known_error": "In our tests on over 100 crystals, our DFT code's and VASP's mean charges of an element differed by 0.01 e in the median, and by about 0.3 e at most, in perchlorates, where our DFT code's match a calculation with all the electrons."}, "notes": ["Sites are numbered by element in the order of the structure's list, and are given only where an element's atoms differ by 0.05 e or more.", "A Bader charge is not an oxidation state: in a salt it's usually smaller, and in an alloy it also counts how the atoms share the space.", "Our own script averages the atoms' charges, and gives any maximum of the density on a bond between two like atoms of a non-metal or metalloid to those atoms.", "Electrons between the atoms, as in an electride, count as an atom's unless the density has a maximum there."], "caution": "The crystal's structure or ground state is in some doubt; see the notes after the results.", "values": {"mean_charges_e": {"Sr": 1.59, "La": 2.12, "Cu": 1.39, "O": -1.21}, "charges_of_unlike_sites_e": {"O1": -1.25, "O2": -1.27, "O3": -1.25, "O4": -1.29, "O5": -1.16}, "mean_basin_volumes_Å3": {"Sr": 15.8, "La": 18.2, "Cu": 7.1, "O": 12.8}}, "structure": {"cell": {"a": 5.446, "b": 5.45, "c": 12.276}, "sites": [["Sr", "2a", 0, 0, 0], ["Sr", "2a", 0, 0, 0.2795], ["Sr", "2b", 0.5, 0, 0.4963], ["La", "2b", 0.5, 0, 0.7763], ["Cu", "2a", 0, 0, 0.637], ["Cu", "2b", 0.5, 0, 0.1363], ["O", "2a", 0, 0, 0.4804], ["O", "2a", 0, 0, 0.7971], ["O", "2b", 0.5, 0, 0.296], ["O", "2b", 0.5, 0, 0.9719], ["O", "8f", 0.2543, 0.2465, 0.6405]], "relaxed_in": "r²SCAN", "starting_structure": "a guess, made by putting other elements into another crystal's structure, and relaxing or resizing it with learned potentials"}, "ground_state": {"method": "r²SCAN", "program": "our DFT code", "energy_above_hull_meV_per_atom": 11, "magnetic_order": "none"}, "notes_on_the_results": {"notes": ["The remaining notes are on the crystal's structure and ground state.", "By the formula's charges, there are holes on its Cu or its anions, which r²SCAN may spread too far. So the real crystal may have moments or a gap, as most other salts with such holes do in our calculations."]}, "run_times": {"this_property": ["Our DFT code, r²SCAN single point with Bader charges (14 atoms, 480 k-points): 16 s on 16 vCPUs (AMD EPYC)."]}}